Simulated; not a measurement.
{"formula": "FrLuCuS3", "space_group": "Cmcm", "property": "band gap", "method": {"name": "HSE06, without phonons or spin–orbit coupling", "program": "dft", "known_error": "In our tests on 44 magnetic insulators of 3d metals, HSE06 missed the measured gap, mostly an edge of absorption, by 0.7 eV on average, and was usually too wide."}, "notes": ["Whether the gap is direct is judged in the zone of the magnetic cell, which is twice as large as the crystal's primitive cell and folds its bands.", "HSE06 with spin–orbit coupling isn't set up here for magnets.", "Spin–orbit coupling, which is left out, may change this gap.", "The remaining notes are on the crystal's structure and ground state.", "Nearly all the compounds of Fr from which the hull is built are copies of like elements' compounds, so a missing competing phase is likelier than usual.", "r²SCAN+rVV10 can give a metal moments that are too large, or that the real one lacks, and can choose the wrong order."], "caution": "The crystal's structure or ground state is in some doubt; see the notes after the results.", "structure": {"cell": {"a": 3.913, "b": 15.218, "c": 10.375}, "sites": [["Fr", "4c", 0, 0.2643, 0.25], ["Lu", "4a", 0, 0, 0], ["Cu", "4c", 0, 0.5463, 0.25], ["S", "4c", 0, 0.9634, 0.25], ["S", "8f", 0, 0.3864, 0.5541]], "relaxed_in": "r²SCAN+rVV10", "starting_structure": "a guess, made by putting other elements into another crystal's structure, with its cell estimated from like compounds, by learned potentials and a fit to DFT's volumes"}, "values": {"band_gap_eV": 0.52, "gap_type": "indirect", "least_direct_gap_eV": 0.96, "band_gap_with_spin_orbit_eV": null, "sizes_of_the_largest_moments_within_atomic_spheres_μB": {"Cu": 0.46, "S": 0.14}}, "ground_state": {"method": "r²SCAN+rVV10", "program": "dft", "energy_above_hull_meV_per_atom": 16, "band_gap_eV": 0.0, "band_gap_with_spin_orbit_eV": 0.0, "magnetic_order": "antiferromagnetic", "kind_of_order_is_decided_in_this_method": false}, "notes_on_the_results": {"notes": ["The structure was relaxed as a metal's, since r²SCAN+rVV10 leaves it no gap.", "The remaining notes are on the crystal's structure and ground state.", "The magnetic order is undecided, since the lowest states are too close to rank with confidence."]}, "run_times": {"this_property": ["HSE06 single point with band energies, 3 runs (24 atoms, 10 k-points, spin-polarised): from 59 s (bands at 3 k-points) to 78 s (bands at 10 k-points) on 32 vCPUs (Intel Xeon), summing to 3.4 min.", "PBEsol+U single point (24 atoms, 6 k-points, spin-polarised): 80 s on 4 vCPUs (Intel Xeon).", "HSE06 single point (24 atoms, 10 k-points, spin-polarised): 38 s on 32 vCPUs (Intel Xeon).", "Together these used 2.2 vCPU-hours."]}}